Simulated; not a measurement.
{"subject": "Diffusion of Cl along the Σ11 (113)[1-10] symmetric tilt boundary of Ag (fcc)", "series": ["Solutes and the host's own atoms diffusing along the Σ11 (113)[1-10] symmetric tilt boundary of Ag (fcc), in which the moving element changes", "Diffusion of Cl along grain boundaries of Ag (fcc), in which the boundary changes", "Diffusion of Cl along the Σ11 (113)[1-10] symmetric tilt boundary of metals, in which the host changes"], "method": "Plane-wave PAW r²SCAN, at a cutoff of 420 eV, with no spin–orbit coupling, zero-point energy, tunnelling or entropy. The periodic cell has 110 sites and one defect, 8.7 Å from its images. Its size is fixed, as are the atoms at its second boundary, 13.8 Å away. The perfect crystal's cell has 108 sites, and meshes that are about as dense. A learned potential proposed the defect's forms and the hops between them, some of several atoms at once, within about 4.5 Å of the boundary. An optimiser of ours then relaxed on r²SCAN's forces the forms that might be lowest, and the forms and saddles of the lowest routes, aiming at 0.03 eV/Å, on 6 k-points and with a Gaussian smearing of 0.25 eV. Those runs had no spin. It passed by those of the host's hops that the potential, corrected by the case's DFT results, put about 0.3 eV or more under their route's top. Hops in which atoms pass from site to site in a ring round the cell were left out. Each relaxed hop was traced from end to end, in steps that move no atom by more than about 1 Å, so a short one may have no points but its ends and its top. No frequencies were calculated. Each energy is a single point on 30 k-points, with a search for lower electronic states, extrapolated from a smearing of 0.15 eV. There the program solves a few k-points and interpolates to the rest, and the search's trials take a coarser mesh. The other methods are such single points on r²SCAN's deciding structures, on 30 k-points, scaled to their own volume of Ag: PBEsol (390 eV, lengths × 0.9869) and RPBE (390 eV, lengths × 1.0255). Lengths, charges and moments are r²SCAN's. A route is a chain of hops that carries Cl on without end, at least partly along the named direction, and its migration barrier is its highest point over that defect's lowest form. A guest and its vacancy or extra atom travel together, within about half the cell's width, so routes on which they part are left out. Each activation energy counts from the lowest state in its own cell, so where the boundary binds the mover it can have a higher one than the crystal and still carry more. An activation energy adds the cost of forming that defect from the lowest state of Cl in the same cell, with the host's atoms taken from or given to the perfect crystal.", "known_errors": "In random cases without a gap, a second search, twice as hard and on another potential, changed the easiest direction's value by 0.03 eV on average (2% of the mean value), and by over 0.1 eV in 4 of 32, and the other direction's by 0.02 eV on average (1% of the mean value), and by over 0.1 eV in 3 of 32. In tests, mostly of metals' grain boundaries, a new search in a cell of about twice the area changed the easiest direction's value by 0.15 eV on average (8% of the mean value), and by over 0.1 eV in 7 of 12, and the other direction's by 0.13 eV on average (6% of the mean value), and by over 0.1 eV in 3 of 11. One ordered boundary or interface at 0 K isn't a real one, which is more disordered and has many routes.", "lab_check": "This sort missed its lab check, of activation energies in metals. Differences between guests in one metal were off by 0.41 eV, or 148% of their measured size. Differences between metals' self-diffusion were off by 0.50 eV, or 54% of their measured size. Most guests' measurements are of the triple product, which includes segregation, and were compared with the route's top over the guest in the perfect crystal. The median of three of our higher-energy boundaries stood for a polycrystal. Each was taken in its easiest direction, though a real polycrystal needs the harder ones too.", "clean_boundary": {"method": "r²SCAN", "crystal": "fcc", "sigma": 11, "disorientation_deg": 50.48, "energy_J_m2": 0.181, "excess_volume_A": 0.16, "work_of_separation_J_m2": 1.95, "roomiest_hole_radius_A": 2.21, "roomiest_hole_radius_in_the_bulk_A": 2.05, "repeat_in_coincidence_cells": 1, "found_by": "A search of 4,305 trials on interatomic potentials, ranked by the learned PET-MAD, varied the grains' slide, the boundary's number of atoms and its repeat, at the crystal's composition. r²SCAN relaxed the lowest candidates, and this is the lowest of those that ended soundly, or the simplest that ties with it."}, "in_the_perfect_crystal": [{"defect": "Cl on a site", "searched": {"PET-MAD": {"starts": 5, "forms": 1}, "r²SCAN": {"forms": 1}}, "forms": [{"form": "A", "Cl": {"neighbours_A": {"Ag": [2.96, 2.96, 2.96, 2.96, 2.96, 2.96, 2.96, 2.96, 2.96, 2.97, 2.97, 2.97]}, "next_atom_beyond_those_A": 4.1, "Voronoi_volume_A3": 18.4, "from_the_nearest_Ag_site_A": 0.01, "Bader_charge_e": -0.58}, "over_the_lowest_form_eV": {"r²SCAN": 0.0}}], "lowest_form_over_the_lowest_state_of_Cl_here_eV": {"r²SCAN": 0.0, "PBEsol": 0.0, "RPBE": 0.0}}, {"defect": "Cl in place of Ag, with one Ag vacancy", "searched": {"PET-MAD": {"starts": 20, "forms": 6, "paths": 16}, "r²SCAN": {"forms": 2, "paths": 1, "further_tops_looked_at": 3}}, "forms": [{"form": "A", "Cl": {"neighbours_A": {"Ag": [2.67, 2.67, 2.67, 2.67]}, "next_atom_beyond_those_A": 3.08, "Voronoi_volume_A3": 21.9, "from_the_nearest_Ag_site_A": 0.98, "Bader_charge_e": -0.58}, "emptiest_Ag_site_before_it_was_emptied": {"neighbours_A": {"Ag": [2.9, 2.9, 2.9, 2.9, 2.9, 2.9, 2.9, 2.9, 2.9, 2.9, 2.9, 2.9]}, "next_atom_beyond_those_A": 4.11, "Voronoi_volume_A3": 17.3}, "nearest_atom_to_that_site_now_A": 1.92, "Cl_to_that_A": 1.92, "over_the_lowest_form_eV": {"r²SCAN": 0.0}}, {"form": "B", "Cl": {"neighbours_A": {"Ag": [2.94, 2.94, 2.95, 2.95, 2.95, 2.95, 2.96, 2.96, 2.97, 2.97, 3.01, 3.02]}, "next_atom_beyond_those_A": 4.1, "Voronoi_volume_A3": 18.4, "from_the_nearest_Ag_site_A": 0.03, "Bader_charge_e": -0.58}, "emptiest_Ag_site_before_it_was_emptied": {"neighbours_A": {"Ag": [2.9, 2.9, 2.9, 2.9, 2.9, 2.9, 2.9, 2.9, 2.9, 2.9, 2.9, 2.9]}, "next_atom_beyond_those_A": 4.11, "Voronoi_volume_A3": 17.3}, "nearest_atom_to_that_site_now_A": 2.81, "Cl_to_that_A": 5.06, "over_the_lowest_form_eV": {"r²SCAN": 0.41}}], "lowest_form_over_the_lowest_state_of_Cl_here_eV": {"r²SCAN": 0.43, "PBEsol": 0.57, "RPBE": 0.26}, "main_hops": [{"hop": 1, "between_forms": ["A", "B"], "atoms_that_move_A": [["Ag", 2.78], ["Cl", 1.01]], "Cl_at_the_top": {"neighbours_A": {"Ag": [2.75, 2.76, 2.78, 2.88, 2.96, 3.02, 3.13, 3.15, 3.17, 3.23, 3.32, 3.34]}, "next_atom_beyond_those_A": 3.81, "Voronoi_volume_A3": 19.6, "Bader_charge_e": -0.58}, "top_over_its_two_ends_eV": {"r²SCAN": [0.73, 0.32]}, "top_over_the_lowest_form_eV": {"r²SCAN": 0.73}}], "lowest_route_in_any_direction": {"hops_in_a_repeat": 7, "repeat_A": 2.9, "highest_hop": 1, "migration_barrier_eV": {"r²SCAN": 0.73, "PBEsol": 0.84, "RPBE": 0.65}}}, {"defect": "Cl as an interstitial, or on a site beside an interstitial Ag atom", "searched": {"PET-MAD": {"starts": 45, "forms": 4, "paths": 27}, "r²SCAN": {"forms": 1, "paths": 1, "further_tops_looked_at": 4}}, "forms": [{"form": "A", "Cl": {"neighbours_A": {"Ag": [2.49, 2.5, 2.5, 2.5, 2.5, 2.51]}, "next_atom_beyond_those_A": 3.55, "Voronoi_volume_A3": 15.3, "from_the_nearest_Ag_site_A": 2.03, "Bader_charge_e": -0.57}, "over_the_lowest_form_eV": {"r²SCAN": 0.0}}], "lowest_form_over_the_lowest_state_of_Cl_here_eV": {"r²SCAN": 2.04, "PBEsol": 2.28, "RPBE": 1.73}, "main_hops": [{"hop": 1, "between_forms": ["A", "A"], "atoms_that_move_A": [["Cl", 2.9]], "Cl_at_the_top": {"neighbours_A": {"Ag": [2.36, 2.36, 2.37, 2.53]}, "next_atom_beyond_those_A": 3.07, "Voronoi_volume_A3": 16.5, "Bader_charge_e": -0.54}, "top_over_its_two_ends_eV": {"r²SCAN": [0.27, 0.27]}, "top_over_the_lowest_form_eV": {"r²SCAN": 0.27}}], "lowest_route_in_any_direction": {"hops_in_a_repeat": 1, "repeat_A": 2.9, "highest_hop": 1, "migration_barrier_eV": {"r²SCAN": 0.27, "PBEsol": 0.27, "RPBE": 0.2}}}], "at_the_boundary": [{"defect": "Cl on a site", "searched": {"PET-MAD": {"starts": 20, "forms": 4}, "r²SCAN": {"forms": 3}}, "forms": [{"form": "A", "Cl": {"height_A": 1.24, "neighbours_A": {"Ag": [2.67, 2.9, 2.9, 2.9, 2.98, 2.98, 3.04, 3.05, 3.05, 3.11, 3.12]}, "next_atom_beyond_those_A": 3.92, "Voronoi_volume_A3": 19.2, "from_the_nearest_Ag_site_A": 0.18, "Bader_charge_e": -0.59}, "over_the_lowest_form_eV": {"r²SCAN": 0.0}}, {"form": "B", "Cl": {"height_A": 0.01, "neighbours_A": {"Ag": [2.89, 2.9, 2.97, 2.97, 2.99, 3.0, 3.0, 3.01, 3.13, 3.13, 3.14, 3.14]}, "next_atom_beyond_those_A": 4.04, "Voronoi_volume_A3": 19.7, "from_the_nearest_Ag_site_A": 0.17, "Bader_charge_e": -0.59}, "over_the_lowest_form_eV": {"r²SCAN": 0.09}}], "lowest_form_over_the_lowest_state_of_Cl_here_eV": {"r²SCAN": 0.0, "PBEsol": 0.0, "RPBE": 0.0}}, {"defect": "Cl in place of Ag, with one Ag vacancy", "searched": {"PET-MAD": {"starts": 89, "forms": 55, "paths": 219}, "r²SCAN": {"forms": 10, "paths": 11, "further_tops_looked_at": 6}}, "forms": [{"form": "A", "Cl": {"height_A": 0.02, "neighbours_A": {"Ag": [2.68, 2.78, 2.79]}, "next_atom_beyond_those_A": 3.2, "Voronoi_volume_A3": 23.7, "from_the_nearest_Ag_site_A": 1.35, "Bader_charge_e": -0.6}, "emptiest_Ag_site_before_it_was_emptied": {"height_A": 1.37, "neighbours_A": {"Ag": [2.74, 2.86, 2.87, 2.87, 2.88, 2.88, 2.9, 2.9, 2.95, 2.97, 2.97]}, "next_atom_beyond_those_A": 3.99, "Voronoi_volume_A3": 17.8}, "nearest_atom_to_that_site_now_A": 1.39, "Cl_to_that_A": 1.39, "over_the_lowest_form_eV": {"r²SCAN": 0.0}}, {"form": "B", "Cl": {"height_A": 0.33, "neighbours_A": {"Ag": [2.67, 2.73, 2.73, 2.81, 2.97, 3.09, 3.28, 3.35]}, "next_atom_beyond_those_A": 3.44, "Voronoi_volume_A3": 22.1, "from_the_nearest_Ag_site_A": 0.74, "Bader_charge_e": -0.59}, "emptiest_Ag_site_before_it_was_emptied": {"height_A": 1.37, "neighbours_A": {"Ag": [2.74, 2.86, 2.87, 2.87, 2.88, 2.88, 2.9, 2.9, 2.95, 2.97, 2.97]}, "next_atom_beyond_those_A": 3.99, "Voronoi_volume_A3": 17.8}, "nearest_atom_to_that_site_now_A": 2.23, "Cl_to_that_A": 2.23, "over_the_lowest_form_eV": {"r²SCAN": 0.25}}, {"form": "C", "Cl": {"height_A": 1.14, "neighbours_A": {"Ag": [2.61, 2.82, 2.84, 2.89, 2.98, 3.01, 3.04, 3.09, 3.16, 3.22, 3.22]}, "next_atom_beyond_those_A": 3.86, "Voronoi_volume_A3": 19.3, "from_the_nearest_Ag_site_A": 0.36, "Bader_charge_e": -0.59}, "emptiest_Ag_site_before_it_was_emptied": {"height_A": 1.37, "neighbours_A": {"Ag": [2.74, 2.86, 2.87, 2.87, 2.88, 2.88, 2.9, 2.9, 2.95, 2.97, 2.97]}, "next_atom_beyond_those_A": 3.99, "Voronoi_volume_A3": 17.8}, "nearest_atom_to_that_site_now_A": 2.55, "Cl_to_that_A": 3.65, "over_the_lowest_form_eV": {"r²SCAN": 0.46}}], "lowest_form_over_the_lowest_state_of_Cl_here_eV": {"r²SCAN": 0.29, "PBEsol": 0.41, "RPBE": 0.16}, "main_hops": [{"hop": 1, "between_forms": ["C", "one that isn't listed"], "atoms_that_move_A": [["Ag", 2.46], ["Cl", 1.2]], "Cl_at_the_top": {"height_A": 1.11, "neighbours_A": {"Ag": [2.66, 2.69, 2.73, 2.79, 2.87, 2.96, 3.14]}, "next_atom_beyond_those_A": 3.37, "Voronoi_volume_A3": 19.8, "Bader_charge_e": -0.59}, "top_over_the_lowest_form_eV": {"r²SCAN": 0.51}}, {"hop": 2, "between_forms": ["A", "C"], "atoms_that_move_A": [["Ag", 2.93], ["Cl", 1.15]], "Cl_at_the_top": {"height_A": 1.07, "neighbours_A": {"Ag": [2.62, 2.77, 2.87, 2.89, 2.94, 3.05, 3.09, 3.11, 3.21, 3.22, 3.24]}, "next_atom_beyond_those_A": 3.57, "Voronoi_volume_A3": 19.4, "Bader_charge_e": -0.58}, "top_over_its_two_ends_eV": {"r²SCAN": [0.62, 0.16]}, "top_over_the_lowest_form_eV": {"r²SCAN": 0.62}}, {"hop": 3, "between_forms": ["one that isn't listed", "B"], "atoms_that_move_A": [["Ag", 2.64], ["Cl", 0.86]], "Cl_at_the_top": {"height_A": 0.22, "neighbours_A": {"Ag": [2.76, 2.79, 2.79, 2.81, 3.06, 3.07, 3.09, 3.14, 3.32, 3.32, 3.36]}, "next_atom_beyond_those_A": 3.82, "Voronoi_volume_A3": 20.6, "Bader_charge_e": -0.59}, "top_over_the_lowest_form_eV": {"r²SCAN": 0.85}}, {"hop": 4, "between_forms": ["B", "one that isn't listed"], "atoms_that_move_A": [["Ag", 2.95], ["Cl", 0.87]], "Cl_at_the_top": {"height_A": 0.13, "neighbours_A": {"Ag": [2.58, 2.78, 2.9, 2.91, 2.95, 3.05, 3.13, 3.16, 3.17, 3.18, 3.19]}, "next_atom_beyond_those_A": 3.88, "Voronoi_volume_A3": 19.6, "Bader_charge_e": -0.58}, "top_over_the_lowest_form_eV": {"r²SCAN": 0.86}}, {"hop": 5, "between_forms": ["one that isn't listed", "one that isn't listed"], "atoms_that_move_A": [["Ag", 2.7]], "Ag_at_the_top": {"height_A": 2.52, "neighbours_A": {"Ag": [2.69, 2.7, 2.71, 2.74]}, "next_atom_beyond_those_A": 3.04, "Voronoi_volume_A3": 21.6, "Bader_charge_e": 0.03}, "top_over_the_lowest_form_eV": {"r²SCAN": 0.9}}, {"hop": 6, "between_forms": ["A", "B"], "atoms_that_move_A": [["Ag", 3.17], ["Cl", 2.03]], "Cl_at_the_top": {"height_A": 1.07, "neighbours_A": {"Ag": [2.52, 2.81, 2.91, 2.95, 3.03, 3.03, 3.06, 3.09, 3.13, 3.21]}, "next_atom_beyond_those_A": 3.6, "Voronoi_volume_A3": 20.0, "Bader_charge_e": -0.59}, "top_over_its_two_ends_eV": {"r²SCAN": [0.9, 0.65]}, "top_over_the_lowest_form_eV": {"r²SCAN": 0.9}}], "lowest_route_along_[1-10]": {"hops_in_a_repeat": 4, "repeat_A": {"[1-10]": 2.9, "[33-2]": 0.0}, "highest_hop": 2, "migration_barrier_eV": {"r²SCAN": 0.62, "PBEsol": 0.64, "RPBE": 0.54}}, "lowest_route_along_[33-2]": {"hops_in_a_repeat": 11, "repeat_A": {"[1-10]": 1.45, "[33-2]": 4.81}, "highest_hop": 6, "migration_barrier_eV": {"r²SCAN": 0.9, "PBEsol": 1.02, "RPBE": 0.78}}}, {"defect": "Cl as an interstitial, or on a site beside an interstitial Ag atom", "searched": {"PET-MAD": {"starts": 116, "forms": 27, "paths": 638}, "r²SCAN": {"forms": 5, "paths": 7, "further_tops_looked_at": 57}}, "forms": [{"form": "A", "Cl": {"height_A": 0.03, "neighbours_A": {"Ag": [2.54, 2.54, 2.55, 2.56, 2.57, 2.57, 2.91, 2.96]}, "next_atom_beyond_those_A": 3.35, "Voronoi_volume_A3": 15.0, "from_the_nearest_Ag_site_A": 2.12, "Bader_charge_e": -0.58}, "over_the_lowest_form_eV": {"r²SCAN": 0.0}}, {"form": "B", "Cl": {"height_A": 1.56, "neighbours_A": {"Ag": [2.46, 2.55, 2.63, 2.66, 2.74, 3.01]}, "next_atom_beyond_those_A": 3.18, "Voronoi_volume_A3": 17.8, "from_the_nearest_Ag_site_A": 0.77, "Bader_charge_e": -0.56}, "Ag_atom_farthest_off_a_site": {"height_A": 0.38, "neighbours_A": {"Cl": [2.46], "Ag": [2.58, 2.62, 2.63, 2.69, 2.69, 2.75, 3.03, 3.23]}, "next_atom_beyond_those_A": 3.66, "Voronoi_volume_A3": 15.7, "from_the_nearest_Ag_site_A": 1.73}, "Cl_to_that_A": 2.46, "host_atoms_well_off_their_sites": 1, "over_the_lowest_form_eV": {"r²SCAN": 0.17}}, {"form": "C", "Cl": {"height_A": 0.01, "neighbours_A": {"Ag": [2.46, 2.56, 2.57, 2.62, 2.99, 3.0, 3.04, 3.05]}, "next_atom_beyond_those_A": 3.54, "Voronoi_volume_A3": 17.9, "from_the_nearest_Ag_site_A": 0.86, "Bader_charge_e": -0.57}, "Ag_atom_farthest_off_a_site": {"height_A": 0.01, "neighbours_A": {"Cl": [2.46], "Ag": [2.56, 2.63, 2.63, 2.72, 2.72, 2.8, 2.81]}, "next_atom_beyond_those_A": 3.65, "Voronoi_volume_A3": 15.8, "from_the_nearest_Ag_site_A": 1.6}, "Cl_to_that_A": 2.46, "host_atoms_well_off_their_sites": 1, "over_the_lowest_form_eV": {"r²SCAN": 0.19}}], "lowest_form_over_the_lowest_state_of_Cl_here_eV": {"r²SCAN": 1.29, "PBEsol": 1.38, "RPBE": 1.12}, "main_hops": [{"hop": 1, "between_forms": ["B", "C"], "atoms_that_move_A": [["Cl", 1.99], ["Ag", 1.66], ["Ag", 1.53]], "Cl_at_the_top": {"height_A": 0.9, "neighbours_A": {"Ag": [2.47, 2.49, 2.54, 2.64, 2.8, 2.85, 3.06]}, "next_atom_beyond_those_A": 3.15, "Voronoi_volume_A3": 17.0, "Bader_charge_e": -0.57}, "top_over_its_two_ends_eV": {"r²SCAN": [0.13, 0.12]}, "top_over_the_lowest_form_eV": {"r²SCAN": 0.3}}, {"hop": 2, "between_forms": ["C", "B"], "atoms_that_move_A": [["Cl", 2.48], ["Ag", 1.83], ["Ag", 1.56]], "Cl_at_the_top": {"height_A": 0.02, "neighbours_A": {"Ag": [2.45, 2.45, 2.55, 2.55, 2.84, 2.86]}, "next_atom_beyond_those_A": 3.71, "Voronoi_volume_A3": 18.1, "Bader_charge_e": -0.56}, "top_over_its_two_ends_eV": {"r²SCAN": [0.16, 0.17]}, "top_over_the_lowest_form_eV": {"r²SCAN": 0.35}}, {"hop": 3, "between_forms": ["C", "A"], "atoms_that_move_A": [["Cl", 2.99], ["Ag", 2.01]], "Cl_at_the_top": {"height_A": 0.6, "neighbours_A": {"Ag": [2.39, 2.4, 2.47]}, "next_atom_beyond_those_A": 2.74, "Voronoi_volume_A3": 17.4, "Bader_charge_e": -0.56}, "top_over_its_two_ends_eV": {"r²SCAN": [0.36, 0.54]}, "top_over_the_lowest_form_eV": {"r²SCAN": 0.54}}], "lowest_route_along_[1-10]": {"hops_in_a_repeat": 3, "repeat_A": {"[1-10]": 2.9, "[33-2]": 0.0}, "highest_hop": 2, "migration_barrier_eV": {"r²SCAN": 0.35, "PBEsol": 0.49, "RPBE": 0.25}}, "lowest_route_along_[33-2]": {"hops_in_a_repeat": 4, "repeat_A": {"[1-10]": 4.35, "[33-2]": 4.81}, "highest_hop": 3, "migration_barrier_eV": {"r²SCAN": 0.54, "PBEsol": 0.66, "RPBE": 0.42}}}], "result": {"in the perfect crystal": {"carried_in_r²SCAN_by": "Cl in place of Ag, with one Ag vacancy", "activation_energy_eV": {"r²SCAN": 1.15, "PBEsol": 1.41, "RPBE": 0.91}}, "along [1-10]": {"carried_in_r²SCAN_by": "Cl in place of Ag, with one Ag vacancy", "activation_energy_eV": {"r²SCAN": 0.91, "PBEsol": 1.05, "RPBE": 0.7}}, "along [33-2]": {"carried_in_r²SCAN_by": "Cl in place of Ag, with one Ag vacancy", "activation_energy_eV": {"r²SCAN": 1.19, "PBEsol": 1.44, "RPBE": 0.94}}, "segregation_energy_eV_negative_if_bound": {"r²SCAN": -0.2, "PBEsol": -0.24, "RPBE": -0.19}, "easiest_top_over_the_lowest_state_in_the_perfect_crystal_eV": {"r²SCAN": 0.71, "PBEsol": 0.81, "RPBE": 0.51}, "easiest_direction_less_the_perfect_crystal_eV": {"r²SCAN": -0.24, "PBEsol": -0.36, "RPBE": -0.21}, "agreement": "The methods agree on the sign. In r²SCAN, PBEsol and RPBE the activation energy is lower along the boundary. They span 0.15 eV, or 42% of the largest.", "with_the_segregation_energy_counted": {"about": "That difference plus the segregation energy is the change in the activation energy of the flux of Cl, while it's dilute and in equilibrium with the perfect crystal. A strongly bound one soon fills its sites, and then gains less.", "easiest_direction_less_the_perfect_crystal_eV": {"r²SCAN": -0.44, "PBEsol": -0.59, "RPBE": -0.4}, "agreement": "The methods agree on the sign. In r²SCAN, PBEsol and RPBE that flux has a lower activation energy along the boundary. They span 0.19 eV, or 32% of the largest."}, "log10_rates": {"about": "The common logarithm of (kT/h) exp(−E/kT), per second, with that activation energy as E. The prefactor is assumed, and entropies and correlation are left out, so it may be off by a few powers of ten.", "at_100_C": {"easiest direction": {"r²SCAN": 0.6, "PBEsol": -1.3, "RPBE": 3.4, "spread": 4.7}, "perfect crystal": {"r²SCAN": -2.6, "PBEsol": -6.2, "RPBE": 0.6, "spread": 6.8}}, "at_400_C": {"easiest direction": {"r²SCAN": 6.3, "PBEsol": 5.3, "RPBE": 7.9, "spread": 2.6}, "perfect crystal": {"r²SCAN": 4.5, "PBEsol": 2.6, "RPBE": 6.3, "spread": 3.7}}}}, "structures": {"of": "Cl in place of Ag, with one Ag vacancy, at the boundary, relaxed in r²SCAN", "cell_A": [[7.2568, 4.8136, 0.0], [-7.2568, 4.8136, 0.0], [0.0, 0.0, 27.5464]], "boundary_at_z_A": 13.77, "symbols": "Ag Ag Ag Ag Ag Ag Ag Ag Ag Ag Ag Ag Ag Ag Ag Ag Ag Ag Ag Ag Ag Ag Ag Ag Ag Ag Ag Ag Ag Ag Ag Ag Ag Ag Ag Ag Ag Ag Ag Ag Ag Ag Ag Ag Ag Ag Ag Ag Ag Ag Ag Ag Ag Ag Ag Ag Ag Ag Ag Ag Ag Ag Ag Ag Ag Ag Ag Ag Ag Ag Ag Ag Ag Ag Ag Ag Ag Ag Ag Ag Ag Ag Ag Ag Ag Ag Ag Ag Ag Ag Ag Ag Ag Ag Ag Ag Ag Ag Ag Ag Ag Ag Ag Ag Ag Ag Ag Ag Cl", "lowest_form_A": [[-0.73, 7.23, 0.0], [-2.18, 5.03, 1.37], [-2.18, 5.03, 26.18], [2.18, 7.23, 0.0], [0.73, 5.03, 1.37], [0.73, 5.03, 26.18], [3.63, 2.42, 0.0], [2.18, 0.22, 1.37], [2.18, 0.22, 26.18], [5.08, 7.23, 0.0], [3.63, 5.03, 1.37], [3.63, 5.03, 26.18], [7.98, 7.23, 0.0], [6.53, 5.03, 1.37], [6.53, 5.03, 26.18], [-2.18, 7.65, 2.53], [-3.63, 5.47, 3.82], [-0.73, 8.09, 5.03], [-2.18, 5.91, 6.3], [-2.18, 8.53, 7.51], [-3.63, 6.35, 8.78], [-0.74, 8.97, 10.0], [-2.18, 6.81, 11.26], [-3.66, 7.09, 13.78], [-2.18, 6.8, 16.29], [-0.75, 8.97, 17.56], [-3.63, 6.35, 18.77], [-2.18, 8.53, 20.04], [-2.18, 5.91, 21.26], [-0.73, 8.09, 22.52], [-3.63, 5.47, 23.72], [-2.18, 7.65, 25.02], [0.72, 7.65, 2.52], [-0.73, 5.47, 3.82], [2.18, 8.09, 5.02], [0.73, 5.91, 6.29], [0.72, 8.52, 7.49], [-0.72, 6.35, 8.78], [2.16, 8.97, 9.95], [0.73, 6.79, 11.26], [0.72, 9.41, 12.4], [-0.69, 7.09, 13.78], [0.72, 9.4, 15.16], [0.73, 6.79, 16.29], [2.16, 8.96, 17.6], [-0.72, 6.35, 18.77], [0.72, 8.52, 20.06], [0.73, 5.9, 21.26], [2.18, 8.09, 22.53], [-0.73, 5.47, 23.72], [0.72, 7.65, 25.02], [2.18, 2.84, 2.52], [0.73, 0.66, 3.82], [3.63, 3.28, 5.03], [2.18, 1.09, 6.29], [2.18, 3.71, 7.49], [0.71, 1.53, 8.76], [3.65, 4.16, 9.99], [2.17, 1.98, 11.26], [2.18, 4.59, 12.4], [0.73, 2.41, 13.78], [2.18, 4.59, 15.16], [2.17, 1.97, 16.29], [3.65, 4.16, 17.55], [0.71, 1.52, 18.79], [2.18, 3.71, 20.06], [2.18, 1.09, 21.26], [3.63, 3.27, 22.52], [0.73, 0.65, 23.73], [2.18, 2.83, 25.02], [3.63, 7.65, 2.52], [2.17, 5.47, 3.82], [5.08, 8.09, 5.02], [3.63, 5.91, 6.28], [3.63, 8.53, 7.5], [2.19, 6.34, 8.76], [5.08, 8.95, 9.95], [3.64, 6.77, 11.25], [3.63, 9.39, 12.39], [2.17, 7.22, 13.78], [3.63, 9.39, 15.16], [3.64, 6.77, 16.3], [5.08, 8.95, 17.6], [2.19, 6.34, 18.79], [3.63, 8.53, 20.05], [3.63, 5.9, 21.27], [5.08, 8.09, 22.52], [2.18, 5.47, 23.73], [3.63, 7.65, 25.02], [6.53, 7.65, 2.52], [5.08, 5.47, 3.82], [7.98, 8.09, 5.02], [6.53, 5.91, 6.28], [6.53, 8.53, 7.5], [5.08, 6.34, 8.76], [8.0, 8.97, 9.95], [6.52, 6.77, 11.25], [6.53, 9.39, 12.39], [5.08, 7.31, 13.78], [6.53, 9.39, 15.16], [6.52, 6.77, 16.3], [8.0, 8.96, 17.6], [5.08, 6.33, 18.79], [6.53, 8.53, 20.05], [6.53, 5.91, 21.27], [7.98, 8.09, 22.53], [5.08, 5.47, 23.73], [6.53, 7.65, 25.02], [-2.18, 9.45, 13.75]], "top_of_the_easiest_route_A": [[-0.73, 7.23, 0.0], [-2.18, 5.03, 1.37], [-2.18, 5.03, 26.18], [2.18, 7.23, 0.0], [0.73, 5.03, 1.37], [0.73, 5.03, 26.18], [3.63, 2.42, 0.0], [2.18, 0.22, 1.37], [2.18, 0.22, 26.18], [5.08, 7.23, 0.0], [3.63, 5.03, 1.37], [3.63, 5.03, 26.18], [7.98, 7.23, 0.0], [6.53, 5.03, 1.37], [6.53, 5.03, 26.18], [-2.18, 7.64, 2.52], [-3.64, 5.46, 3.82], [-0.74, 8.07, 5.03], [-2.2, 5.89, 6.29], [-2.2, 8.51, 7.52], [-3.67, 6.31, 8.77], [-0.75, 8.93, 10.01], [-2.22, 6.71, 11.23], [-3.69, 7.05, 13.81], [-2.14, 6.83, 16.25], [-0.66, 8.99, 17.64], [-3.6, 6.38, 18.78], [-2.16, 8.54, 20.06], [-2.15, 5.92, 21.26], [-0.71, 8.1, 22.54], [-3.61, 5.48, 23.73], [-2.17, 7.65, 25.03], [0.72, 7.64, 2.53], [-0.74, 5.46, 3.82], [2.16, 8.07, 5.02], [0.7, 5.89, 6.29], [0.7, 8.51, 7.5], [-0.76, 6.32, 8.77], [2.11, 8.94, 10.0], [0.69, 6.77, 11.26], [0.73, 9.35, 12.62], [-0.67, 6.97, 13.73], [-1.28, 9.37, 15.03], [0.74, 6.89, 16.25], [2.19, 8.99, 17.59], [-0.69, 6.37, 18.77], [0.76, 8.54, 20.07], [0.75, 5.92, 21.26], [2.19, 8.1, 22.54], [-0.71, 5.48, 23.72], [0.73, 7.65, 25.03], [2.17, 2.83, 2.52], [0.72, 0.64, 3.82], [3.62, 3.26, 5.02], [2.15, 1.07, 6.28], [2.15, 3.69, 7.48], [0.69, 1.5, 8.76], [3.57, 4.1, 9.94], [2.12, 1.91, 11.29], [2.02, 4.54, 12.4], [0.7, 2.33, 13.85], [2.19, 4.58, 15.17], [2.19, 1.96, 16.32], [3.72, 4.18, 17.52], [0.77, 1.56, 18.83], [2.22, 3.75, 20.05], [2.21, 1.11, 21.28], [3.65, 3.29, 22.53], [0.74, 0.66, 23.73], [2.18, 2.84, 25.02], [3.62, 7.64, 2.52], [2.16, 5.46, 3.82], [5.06, 8.07, 5.02], [3.61, 5.89, 6.28], [3.6, 8.51, 7.5], [2.16, 6.32, 8.76], [5.04, 8.9, 9.95], [3.58, 6.78, 11.23], [3.61, 9.35, 12.42], [2.19, 7.18, 13.8], [3.6, 9.37, 15.18], [3.68, 6.75, 16.29], [5.08, 9.0, 17.61], [2.21, 6.37, 18.77], [3.65, 8.55, 20.06], [3.64, 5.93, 21.27], [5.1, 8.1, 22.53], [2.19, 5.48, 23.73], [3.64, 7.65, 25.02], [6.52, 7.65, 2.52], [5.07, 5.46, 3.82], [7.96, 8.07, 5.01], [6.51, 5.89, 6.27], [6.5, 8.51, 7.49], [5.06, 6.3, 8.76], [7.95, 8.93, 9.94], [6.53, 6.72, 11.27], [6.48, 9.31, 12.38], [5.09, 7.28, 13.85], [6.56, 9.38, 15.18], [6.58, 6.84, 16.4], [8.04, 9.01, 17.61], [5.1, 6.36, 18.82], [6.56, 8.55, 20.05], [6.55, 5.92, 21.28], [8.0, 8.1, 22.52], [5.09, 5.48, 23.73], [6.54, 7.65, 25.02], [-2.49, 9.41, 12.7]]}, "run_times": ["search for forms and paths on the learned potential PET-MAD, 28 runs (107 to 111 atoms): 2 to 1,569 s each on 8 vCPUs (AMD EPYC, Intel Xeon).", "search for forms and paths on the learned potential PET-MAD, 2 runs (109 to 111 atoms): 693 to 3,375 s each on 16 vCPUs (Intel Xeon).", "force constants on the learned potential PET-MAD, from which DFT's optimiser starts, 19 runs (109 to 111 atoms): 26 to 119 s each on 8 vCPUs (AMD EPYC, Intel Xeon).", "r²SCAN relaxations of forms, paths and saddles in the DFT code, 28 runs (109 to 111 atoms): 9 to 108 s each on one H100.", "r²SCAN single point, with a search for lower electronic states, in the DFT code, 24 runs (107 to 111 atoms): 31 to 43 s each on one H100.", "PBEsol stresses of the perfect crystal, for its lattice, in the DFT code (1 atoms): 7 s on 16 vCPUs (AMD EPYC).", "PBEsol single point, with a search for lower electronic states, in the DFT code, 14 runs (107 to 111 atoms): 19 to 31 s each on one H100.", "RPBE stresses of the perfect crystal, for its lattice, in the DFT code (1 atoms): 5 s on 16 vCPUs (AMD EPYC).", "RPBE single point, with a search for lower electronic states, in the DFT code, 15 runs (107 to 111 atoms): 13 to 24 s each on one H100.", "PBEsol single point, with a search for lower electronic states, in the DFT code (110 atoms): 284 s on 16 vCPUs (AMD EPYC).", "RPBE single point, with a search for lower electronic states, in the DFT code (110 atoms): 289 s on 16 vCPUs (Intel Xeon).", "r²SCAN relaxations of forms, paths and saddles in the DFT code, 8 runs (107 to 109 atoms): 169 to 2,006 s each on 8 vCPUs (AMD EPYC 9755).", "r²SCAN single point, with a search for lower electronic states, in the DFT code (108 atoms): 186 s on 16 vCPUs (AMD EPYC).", "PBEsol single point, with a search for lower electronic states, in the DFT code (108 atoms): 23 s on one H200."]}